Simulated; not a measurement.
{"property": "energy of slip along a plane", "host": "InSb", "host_structure": "zinc-blende", "slip": "slip by 1/2[1 -1 0] on (1 1 1), in the shuffle set", "condition": "+3% of normal strain", "series": ["The slip by 1/2[1 -1 0] on (1 1 1), in the shuffle set in zinc-blende InSb, by normal strain"], "definition": "It's the generalised stacking-fault energy: the excess over the perfect crystal, for each unit of area, as the crystal above a plane slips on that below. Its highest value is the unstable fault energy, and isn't a dislocation's Peierls barrier. On the straight path the atoms and the cell relax only along the normal. Its second half mirrors its first. On the free path they also relax sideways, at right angles to the vector. No atom relaxes along the vector, and the plane keeps its smallest cell, so a lower route may exist. The strain lies along the normal, with the plane's lattice held. Every functional's energy is at r²SCAN's constant normal stress, and counts the work done against that, which is most of the strain's effect, so their agreement on it says little.", "method": "r²SCAN, with plane waves and PAW, in a leaning periodic cell of 12 atoms with no vacuum, and one slip plane in its 23 Å. The learned potential PET-MAD mapped 187 shifts, up to 1.6 Å to either side of the straight path, in the unstrained neutral crystal. Its lowest route gave the free path's starts. The plane waves faded out smoothly about a cutoff of 360 eV, with Gaussian smearing of 0.05 eV, and energies are taken to zero width. It was relaxed on 6×6×1 (generalised) k-points, and its energy is on 10×10×1 (generalised). The DFT code's search for lower electronic states ran on each final structure, and included magnetic ones. HSE06, PBEsol and LDA repeated the highest points as single points on r²SCAN's structures, at 300, 300 and 300 eV. The structures were scaled by 0.995 for PBEsol and 0.984 for LDA, which brings the pure host to that functional's own volume. HSE06 took the coarser mesh, and its energies add r²SCAN's change from that to the finer one. There is no spin–orbit coupling, and no vibration or temperature. Neighbours are listed out to 3.46 Å, or to 1.22 times the nearest one's distance if that is more.", "known_errors": "The energy of slip hasn't been checked against measurements. Cells half as long again moved six curves' tops by 0.3% on average. A search on a wider grid, with about four times the points, found no lower unbroken path for any of 20 curves drawn at random. The effect of strain or of carriers hasn't been checked against measurements.", "doubts": ["Some of these results are doubtful; see the notes after them."], "geometry_r2SCAN": {"vector_in_the_printed_cells_ang": [2.318, -4.014, 0.0], "its_length_ang": 4.635, "gap_between_the_atomic_planes_ang": 2.891}, "straight_path": {"highest_energy_mJ_per_m2": {"r2SCAN": 740, "HSE06": 791, "PBEsol": 632, "LDA": 664}, "agreement": "The methods agree on the sign. They span 159, or 22% of their mean size.", "its_share_of_the_vector": 0.5, "steepest_slope_r2SCAN_GPa": 5.39, "curve_r2SCAN": {"share_of_the_vector": [0.062, 0.125, 0.188, 0.25, 0.312, 0.375, 0.438, 0.5], "energy_mJ_per_m2": [16.2, 64.8, 146, 259, 400, 554, 688, 740], "restoring_stress_GPa": [1.12, 2.24, 3.36, 4.41, 5.21, 5.25, 3.59, 0.0], "expansion_along_the_normal_ang": [-0.02, -0.02, -0.03, -0.04, -0.04, -0.04, 0.0, 0.06], "gap_on_the_mesh_eV": [0.82, 0.79, 0.72, 0.62, 0.49, 0.33, 0.05, 0.0], "shortest_distance_across_the_plane_ang": ["In–Sb 2.90", "In–Sb 2.91", "In–Sb 2.94", "In–Sb 2.98", "In–Sb 3.05", "In–Sb 3.16", "In–Sb 3.32", "In–Sb 3.52"]}, "at_the_highest_point_r2SCAN": {"on_the_coarser_mesh_mJ_per_m2": 734, "nearest_inequivalent_atoms": [{"element": "In", "height_ang": -5.32, "neighbours_ang": "3 Sb at 2.861, 1 Sb at 2.915", "bader_charge_e": 0.51}, {"element": "Sb", "height_ang": -2.41, "neighbours_ang": "3 In at 2.889, 1 In at 2.915", "bader_charge_e": -0.47}, {"element": "In", "height_ang": -1.32, "neighbours_ang": "3 Sb at 2.889, 2 Sb at 3.515", "bader_charge_e": 0.57}, {"element": "Sb", "height_ang": 1.32, "neighbours_ang": "3 In at 2.912, 2 In at 3.515", "bader_charge_e": -0.59}, {"element": "In", "height_ang": 2.47, "neighbours_ang": "3 Sb at 2.912, 1 Sb at 2.917", "bader_charge_e": 0.51}, {"element": "Sb", "height_ang": 5.39, "neighbours_ang": "3 In at 2.860, 1 In at 2.917", "bader_charge_e": -0.52}], "cell_ang": [[4.635, 0.0, 0.0], [2.318, 4.014, 0.0], [-1.159, 2.007, 23.448]], "atoms_ang": ["Sb 2.318 4.014 1.427", "In 2.318 1.338 2.433", "Sb 2.318 1.338 5.332", "In 4.635 2.676 6.345", "Sb 4.635 2.676 9.260", "In 2.318 4.014 10.347", "Sb 3.476 2.007 12.991", "In 1.159 3.345 14.140", "Sb 1.159 3.345 17.056", "In 3.476 4.683 18.065", "Sb 3.476 4.683 20.967", "In 3.476 2.007 21.975"]}}, "free_path": {"highest_energy_mJ_per_m2": {"r2SCAN": 698, "HSE06": 753, "PBEsol": 585, "LDA": 610}, "agreement": "The methods agree on the sign. They span 168, or 25% of their mean size.", "its_share_of_the_vector": 0.5, "curve_r2SCAN": {"share_of_the_vector": [0.062, 0.125, 0.188, 0.25, 0.312, 0.375, 0.438, 0.5, 0.562, 0.625, 0.688, 0.75, 0.812, 0.875, 0.938], "energy_mJ_per_m2": [16.1, 64.6, 145, 256, 391, 535, 654, 698, 654, 535, 391, 256, 145, 64.6, 16.1], "restoring_stress_GPa": [1.12, 2.23, 3.31, 4.28, 4.96, 4.8, 3.06, 0.0, -3.06, -4.8, -4.96, -4.28, -3.31, -2.23, -1.12], "expansion_along_the_normal_ang": [-0.01, -0.02, -0.03, -0.05, -0.07, -0.08, -0.08, -0.05, -0.08, -0.08, -0.07, -0.05, -0.03, -0.02, -0.01], "move_to_the_side_ang": [-0.02, -0.05, -0.09, -0.17, -0.25, -0.38, -0.49, -0.6, -0.49, -0.38, -0.25, -0.17, -0.09, -0.05, -0.02], "gap_on_the_mesh_eV": [0.82, 0.79, 0.73, 0.63, 0.5, 0.29, 0.02, 0.0, 0.02, 0.29, 0.5, 0.63, 0.73, 0.79, 0.82], "shortest_distance_across_the_plane_ang": ["In–Sb 2.90", "In–Sb 2.91", "In–Sb 2.94", "In–Sb 2.98", "In–Sb 3.05", "In–Sb 3.14", "In–Sb 3.28", "In–Sb 3.45", "In–Sb 3.28", "In–Sb 3.14", "In–Sb 3.05", "In–Sb 2.98", "In–Sb 2.94", "In–Sb 2.91", "In–Sb 2.90"]}, "at_the_highest_point_r2SCAN": {"on_the_coarser_mesh_mJ_per_m2": 692, "nearest_inequivalent_atoms": [{"element": "In", "height_ang": -5.26, "neighbours_ang": "2 Sb at 2.860, 1 Sb at 2.867, 1 Sb at 2.911", "bader_charge_e": 0.51}, {"element": "Sb", "height_ang": -2.36, "neighbours_ang": "1 In at 2.848, 3 In at 2.911", "bader_charge_e": -0.47}, {"element": "In", "height_ang": -1.27, "neighbours_ang": "1 Sb at 2.848, 2 Sb at 2.911, 2 Sb at 3.452", "bader_charge_e": 0.57}, {"element": "Sb", "height_ang": 1.27, "neighbours_ang": "1 In at 2.878, 2 In at 2.939, 2 In at 3.452", "bader_charge_e": -0.6}, {"element": "In", "height_ang": 2.43, "neighbours_ang": "1 Sb at 2.878, 1 Sb at 2.910, 2 Sb at 2.939", "bader_charge_e": 0.51}, {"element": "Sb", "height_ang": 5.34, "neighbours_ang": "3 In at 2.860, 1 In at 2.910", "bader_charge_e": -0.52}], "cell_ang": [[4.635, 0.0, 0.0], [2.318, 4.014, 0.0], [-1.679, 1.707, 23.338]], "atoms_ang": ["Sb 2.469 4.101 1.479", "In 2.469 1.425 2.487", "Sb 2.491 1.438 5.384", "In 4.813 2.779 6.400", "Sb 4.592 2.651 9.300", "In 2.235 3.966 10.391", "Sb 3.107 1.794 12.928", "In 0.751 3.110 14.091", "Sb 0.794 3.134 17.001", "In 3.112 4.473 18.011", "Sb 3.113 4.474 20.911", "In 3.114 1.798 21.920"]}}, "perfect_crystal_r2SCAN": {"space_group": "F-43m (216)", "unstrained_cell_to_which_the_indices_refer": {"a_ang": 6.555, "b_ang": 6.555, "c_ang": 6.555, "alpha": 90.0, "beta": 90.0, "gamma": 90.0}, "bulk_modulus_at_fixed_shape_and_sites_GPa": 43, "unstrained_gap_eV": 0.03, "stress_xx_yy_zz_GPa_tension_positive": [0.6, 0.6, 2.3], "atoms": [{"element": "Sb", "neighbours_ang": "3 In at 2.859, 1 In at 2.891", "bader_charge_e": -0.54}, {"element": "In", "neighbours_ang": "3 Sb at 2.859, 1 Sb at 2.891", "bader_charge_e": 0.54}]}, "notes_on_the_results": {"doubts": ["In HSE06 the DFT code warned of gap_may_close. That is a numerical caution on a cell with little or no gap, and not a finding."]}, "run_times": ["r²SCAN relaxation of the perfect crystal, in the DFT code (2 atoms): 9 s on 8 vCPUs (AMD EPYC).", "a search of paths of slip on the learned potential PET-MAD (6 atoms): 28 s on 16 vCPUs (Intel Xeon).", "r²SCAN single points of the perfect crystal, in the DFT code (12 atoms): 32 s on 8 vCPUs (Intel Xeon).", "r²SCAN relaxations and single points along a slip, in the DFT code, 3 runs (12 atoms): 116 to 898 s each on 16 vCPUs (AMD EPYC 9755, Intel Xeon).", "HSE06 single points on r²SCAN's structures, in the DFT code (12 atoms): 171 s on 16 vCPUs (Intel Xeon 6975P-C).", "PBEsol search for the perfect crystal's volume, in the DFT code (2 atoms): 16 s on 8 vCPUs (Intel Xeon).", "PBEsol single points on r²SCAN's structures, in the DFT code (12 atoms): 126 s on 16 vCPUs (Intel Xeon).", "LDA search for the perfect crystal's volume, in the DFT code (2 atoms): 14 s on 8 vCPUs (Intel Xeon).", "LDA single points on r²SCAN's structures, in the DFT code (12 atoms): 42 s on 16 vCPUs (AMD EPYC)."]}